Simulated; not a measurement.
{"formula": "Ra2OsO6", "space_group": "Fm-3m", "property": "magnetic ground state among collinear orders", "method": {"name": "r²SCAN", "program": "dft", "known_error": "On insulators without a U in our tests, it told rightly whether a magnet has a net moment or is an antiferromagnet in 124 of 135, missed measured ordered moments by 0.4 μB on average, and gave an order to 9 of 22 that really have none."}, "notes": ["The values leave out spin–orbit coupling.", "Nearly all the compounds of Ra from which the hull is built are copies of like elements' compounds, so a missing competing phase is likelier than usual.", "The gap in r²SCAN is typically 20 to 30% too narrow, by our tests."], "structure": {"cell": {"a": 8.4}, "sites": [["Ra", "8c", 0.25, 0.25, 0.25], ["Os", "4a", 0, 0, 0], ["O", "24e", 0.2202, 0, 0]], "relaxed_in": "r²SCAN", "starting_structure": "a guess, made by putting other elements into another crystal's structure, with its cell estimated from like compounds, by learned potentials and a fit to DFT's volumes"}, "values": {"magnetic_order": "none", "kind_of_order_is_decided_in_this_method": true, "net_moment_μB_per_formula_unit": 0.0}, "ground_state": {"method": "r²SCAN", "program": "dft", "energy_above_hull_meV_per_atom": 0}, "notes_on_the_results": {"notes": ["No moments survive from a start with parallel spins."]}}